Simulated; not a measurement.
{"series": "Thermal ALD from Co(iPr-amd)2 and Al(CH3)3", "what_changes": "the film or its face", "about": "These values are gathered from the members' own records, and the series may have further members that aren't given here. A pair of members is compared in the methods that have both. The methods disagree on it if two put it in opposite orders, each by more than any stated margin, and it's otherwise too close to tell if one is within that margin. Signs are counted likewise. A percentage is null where the mean size is within the margin. Agreement between methods doesn't show that they're right.", "quantities": [{"quantity": "the lowest temperature at which one dose of the precursor by itself leaves a C atom a nm² in broken ligands, in K", "methods_and_checks": ["Our own mean-field simulations of thermal ALD on one face of the film, every 25 °C from 50 to 650 °C, with rate constants from plane-wave DFT: rev-vdW-DF2's structures and vibrations, and each functional's single points. Doses are 10 Pa of the precursor for 2 s and 100 Pa of each co-reactant for 10 s. optB88-vdW is close kin to rev-vdW-DF2, and RPBE has no dispersion, which can give a molecule a false barrier to landing. The model has only the film's own surface and buries free carbon only where a quantity says so, so it can miss the decomposition that ends a real window. It assumes that by-products never return, so that an uphill cycle can run, that a dose of Si or B limits itself, and that just one layer of a compound film can react in a cycle, and mixes freely. It also assumes that H and a co-reactant's own species don't crowd the precursor's, though in DFT's layers they do. Many windows rest on that, so a note gives rev-vdW-DF2's value with shared crowding where it differs. Each cycle has its own list of steps, whose choice can change a carbon-bearing precursor's growth hundreds of times, and decide whether there is any. A full layer can jam, since a step's products need their whole size in it, which can give a false lack of growth. Growth can be very sensitive to those sizes: making one residue 7% smaller cut one cycle's a hundredfold, and giving fragments that differ only in H their own sizes, in place of one, moved some onsets by over 200 K, in several functionals alike. Growth counts as the film's where it's near its composition, the precursor doesn't go on depositing with its residues, and no one foreign solid stays favoured, with over one atom a nm² of its foreign elements on the face, through all the doses (in unlimited growth, the precursor's) of the last cycle, or of most of the last ones where they swing. One usually is after some dose, so a real film may be impure. Growth doesn't count as self-limited where a longer dose of the precursor, or of a co-reactant with Al or Zn, was found to raise the deposit steeply, to several layers. All four functionals put every checked deposition from a halide, a carbonyl or RuO4 too far uphill, by about half of its enthalpy's mean size, so a lack of growth, or etching, may be false even where they agree. This model missed our pass mark against published processes (70% of each outcome right, and temperatures within 50 K, better than guessing their median and 75% in order). So did an earlier version, whose cases guided its changes. It ran at its own doses, on flat faces, and is fitted to no case, but wasn't built blind to any. Growth counted, self-limited or not, at any temperature that the paper tried, unless one foreign solid stayed favoured. The figures are rev-vdW-DF2's. Its new cases are too few for a pass. Of 6 processes that grew the metal, it grew it in 3, but all of those are just old cases with one more dose. In 6 that grew an oxide or a nitride, it grew no metal, but nothing else either. For 7 precursors, its temperatures of decomposition were a mean 219 K from the published ones (42% of the absolute temperature; +162 K with its sign), or 120 K (23%; +40 K) if their carbon can become graphite, against 85 K for guessing their median. Many of the published ones are only upper bounds, and one is disputed. On the old cases, which are no test of the changes, it grew the metal in 19 of the 24 that did (RPBE in 4, and rev-vdW-DF2 in 2 if every adsorbate crowds every other), and wrongly in 3 of the 11 that didn't. It was off by 78 K (16%; +58 K) in 18 lowest reported temperatures of growth, against 47 K for guessing, and by 267 K (50%; +255 K) in 8 of decomposition, or 126 K (24%; +37 K) with graphite, against 86 K. Temperatures outside 50 to 650 °C count as those ends, and without graphite 9 of the 15 precursors didn't decompose below 650 °C. Most of the processes that grew the metal burn the ligands of Ru, Rh or Ir, and none confirms the model's growth from a chloride, or of a silicide or an aluminide. The model also missed our pass mark on published processes for Co, Cu, Ni, Pt, W and four nitrides, with no silicide or aluminide among them. They were listed beforehand, but the model was then changed after runs on closely related cycles, and a few weren't calculated. In rev-vdW-DF2 it grew the metal in 13 of 15 that did (7 if every adsorbate crowds every other, and 4 in RPBE), though two of those were only a Cu precursor's own decomposition. The count stayed at 13 until more of nitrogen's steps were added, which made it 14, but that came after these results had been seen, so the gain is no test. It grew the metal in just 2 of 12 more that had been set aside as poorer tests. It grew a conducting nitride in 2 of 10 that did, and only from 450 °C. Of 28 that gave an oxide, another nitride or nothing, it wrongly grew the conductor in 11 (4 with that crowding), and nothing in 14. With O₂ or O₃ as the only co-reactant, all 12 processes of Co, Cu, Ni and W really gave oxides, but it gave the metal in 7. It was off by a mean 122 K (23% of the absolute temperature; +89 K with its sign) in 11 lowest reported temperatures of growth, most of all on the nitrides, against 79 K for guessing their median. In 11 temperatures of decomposition, many only bounds and none on Cu or Ni, it was off by 264 K (51%; +264 K), or 135 K (26%; +84 K) with graphite, against 66 K. Those figures count as 650 °C the 2 that didn't grow below that, and the 7 that didn't decompose (1 with graphite)."], "members": [{"member": "Co(0001)", "note": "None up to 923 K in RPBE. Perhaps lower in rev-vdW-DF2, r²SCAN+rVV10 and optB88-vdW. As the precursor lands, a ligand already lets go of much of its hold on the metal, so its binding includes that, and its first barriers aren't those of the whole molecule. Whether a search finds such a form is partly chance, and can make similar precursors' binding differ by over 2 eV. The precursor's carbon has no sink in the model's main runs, so any that stays shuts the face, and limits the growth by assumption. A lack of deposition by the precursor alone, or a window's upper end, is therefore no sign that it's stable. In the other limit, if its carbon can also become graphite with no barrier, which may be too easy, the precursor alone first goes on depositing at 375 °C in rev-vdW-DF2. Only bare C atoms and chains become graphite, so any other fragments can jam the face, and delay that by over 100 K. Each functional takes free Co(iPr-amd)2 at its own lowest spin, with 1 unpaired electron in rev-vdW-DF2, but 3 in r²SCAN+rVV10 and 3 in RPBE. On the face they all began from rev-vdW-DF2's spin, so one that favours another may bind it too weakly, by up to several tenths of an eV. Near or below the simulated amounts of C*, DFT's layers rebuild the face or react, so their saturation is unsure, and a real face may go on reacting.", "rev-vdW-DF2": 323.0, "r²SCAN+rVV10": 323.0, "optB88-vdW": 323.0}, {"member": "CoAl(110)", "note": "None up to 923 K in RPBE. Perhaps lower in rev-vdW-DF2, r²SCAN+rVV10 and optB88-vdW. As the precursor lands, a ligand already lets go of much of its hold on the metal, so its binding includes that, and its first barriers aren't those of the whole molecule. Whether a search finds such a form is partly chance, and can make similar precursors' binding differ by over 2 eV. The precursor's carbon has no sink in the model's main runs, so any that stays shuts the face, and limits the growth by assumption. A lack of deposition by the precursor alone, or a window's upper end, is therefore no sign that it's stable. In the other limit, if its carbon can also become graphite with no barrier, which may be too easy, the precursor alone first goes on depositing at 475 °C in rev-vdW-DF2. Only bare C atoms and chains become graphite, so any other fragments can jam the face, and delay that by over 100 K. Each functional takes free Co(iPr-amd)2 at its own lowest spin, with 1 unpaired electron in rev-vdW-DF2, but 3 in r²SCAN+rVV10 and 3 in RPBE. On the face they all began from rev-vdW-DF2's spin, so one that favours another may bind it too weakly, by up to several tenths of an eV.", "rev-vdW-DF2": 323.0, "r²SCAN+rVV10": 323.0, "optB88-vdW": 323.0}], "agreement": {"margin": 25.0, "all methods": {"on_each_member's_sign": {"agree": 2, "disagree": 0}, "on_each_pair's_order": {"agree": 0, "disagree": 0, "too_close_to_tell": 1}}, "r²SCAN+rVV10 against rev-vdW-DF2": {"on_each_member's_sign": {"agree": 2, "disagree": 0}, "on_each_pair's_order": {"agree": 0, "disagree": 0, "too_close_to_tell": 1}, "mean_difference": 0.0, "mean_absolute_difference_as_percent_of_the_mean_size": 0.0, "mean_absolute_difference_in_changes_between_members_as_percent_of_their_mean_size": null}, "optB88-vdW against rev-vdW-DF2": {"on_each_member's_sign": {"agree": 2, "disagree": 0}, "on_each_pair's_order": {"agree": 0, "disagree": 0, "too_close_to_tell": 1}, "mean_difference": 0.0, "mean_absolute_difference_as_percent_of_the_mean_size": 0.0, "mean_absolute_difference_in_changes_between_members_as_percent_of_their_mean_size": null}}}, {"quantity": "the lowest temperature at which the precursor by itself goes on depositing if its carbon can also become graphite with no barrier, in K", "methods_and_checks": ["Our own mean-field simulations of thermal ALD on one face of the film, every 25 °C from 50 to 650 °C, with rate constants from plane-wave DFT: rev-vdW-DF2's structures and vibrations, and each functional's single points. Doses are 10 Pa of the precursor for 2 s and 100 Pa of each co-reactant for 10 s. optB88-vdW is close kin to rev-vdW-DF2, and RPBE has no dispersion, which can give a molecule a false barrier to landing. The model has only the film's own surface and buries free carbon only where a quantity says so, so it can miss the decomposition that ends a real window. It assumes that by-products never return, so that an uphill cycle can run, that a dose of Si or B limits itself, and that just one layer of a compound film can react in a cycle, and mixes freely. It also assumes that H and a co-reactant's own species don't crowd the precursor's, though in DFT's layers they do. Many windows rest on that, so a note gives rev-vdW-DF2's value with shared crowding where it differs. Each cycle has its own list of steps, whose choice can change a carbon-bearing precursor's growth hundreds of times, and decide whether there is any. A full layer can jam, since a step's products need their whole size in it, which can give a false lack of growth. Growth can be very sensitive to those sizes: making one residue 7% smaller cut one cycle's a hundredfold, and giving fragments that differ only in H their own sizes, in place of one, moved some onsets by over 200 K, in several functionals alike. Growth counts as the film's where it's near its composition, the precursor doesn't go on depositing with its residues, and no one foreign solid stays favoured, with over one atom a nm² of its foreign elements on the face, through all the doses (in unlimited growth, the precursor's) of the last cycle, or of most of the last ones where they swing. One usually is after some dose, so a real film may be impure. Growth doesn't count as self-limited where a longer dose of the precursor, or of a co-reactant with Al or Zn, was found to raise the deposit steeply, to several layers. All four functionals put every checked deposition from a halide, a carbonyl or RuO4 too far uphill, by about half of its enthalpy's mean size, so a lack of growth, or etching, may be false even where they agree. This model missed our pass mark against published processes (70% of each outcome right, and temperatures within 50 K, better than guessing their median and 75% in order). So did an earlier version, whose cases guided its changes. It ran at its own doses, on flat faces, and is fitted to no case, but wasn't built blind to any. Growth counted, self-limited or not, at any temperature that the paper tried, unless one foreign solid stayed favoured. The figures are rev-vdW-DF2's. Its new cases are too few for a pass. Of 6 processes that grew the metal, it grew it in 3, but all of those are just old cases with one more dose. In 6 that grew an oxide or a nitride, it grew no metal, but nothing else either. For 7 precursors, its temperatures of decomposition were a mean 219 K from the published ones (42% of the absolute temperature; +162 K with its sign), or 120 K (23%; +40 K) if their carbon can become graphite, against 85 K for guessing their median. Many of the published ones are only upper bounds, and one is disputed. On the old cases, which are no test of the changes, it grew the metal in 19 of the 24 that did (RPBE in 4, and rev-vdW-DF2 in 2 if every adsorbate crowds every other), and wrongly in 3 of the 11 that didn't. It was off by 78 K (16%; +58 K) in 18 lowest reported temperatures of growth, against 47 K for guessing, and by 267 K (50%; +255 K) in 8 of decomposition, or 126 K (24%; +37 K) with graphite, against 86 K. Temperatures outside 50 to 650 °C count as those ends, and without graphite 9 of the 15 precursors didn't decompose below 650 °C. Most of the processes that grew the metal burn the ligands of Ru, Rh or Ir, and none confirms the model's growth from a chloride, or of a silicide or an aluminide. The model also missed our pass mark on published processes for Co, Cu, Ni, Pt, W and four nitrides, with no silicide or aluminide among them. They were listed beforehand, but the model was then changed after runs on closely related cycles, and a few weren't calculated. In rev-vdW-DF2 it grew the metal in 13 of 15 that did (7 if every adsorbate crowds every other, and 4 in RPBE), though two of those were only a Cu precursor's own decomposition. The count stayed at 13 until more of nitrogen's steps were added, which made it 14, but that came after these results had been seen, so the gain is no test. It grew the metal in just 2 of 12 more that had been set aside as poorer tests. It grew a conducting nitride in 2 of 10 that did, and only from 450 °C. Of 28 that gave an oxide, another nitride or nothing, it wrongly grew the conductor in 11 (4 with that crowding), and nothing in 14. With O₂ or O₃ as the only co-reactant, all 12 processes of Co, Cu, Ni and W really gave oxides, but it gave the metal in 7. It was off by a mean 122 K (23% of the absolute temperature; +89 K with its sign) in 11 lowest reported temperatures of growth, most of all on the nitrides, against 79 K for guessing their median. In 11 temperatures of decomposition, many only bounds and none on Cu or Ni, it was off by 264 K (51%; +264 K), or 135 K (26%; +84 K) with graphite, against 66 K. Those figures count as 650 °C the 2 that didn't grow below that, and the 7 that didn't decompose (1 with graphite)."], "members": [{"member": "Co(0001)", "note": "No temperature can be given in RPBE. As the precursor lands, a ligand already lets go of much of its hold on the metal, so its binding includes that, and its first barriers aren't those of the whole molecule. Whether a search finds such a form is partly chance, and can make similar precursors' binding differ by over 2 eV. The precursor's carbon has no sink in the model's main runs, so any that stays shuts the face, and limits the growth by assumption. A lack of deposition by the precursor alone, or a window's upper end, is therefore no sign that it's stable. In the other limit, if its carbon can also become graphite with no barrier, which may be too easy, the precursor alone first goes on depositing at 375 °C in rev-vdW-DF2. Only bare C atoms and chains become graphite, so any other fragments can jam the face, and delay that by over 100 K. Each functional takes free Co(iPr-amd)2 at its own lowest spin, with 1 unpaired electron in rev-vdW-DF2, but 3 in r²SCAN+rVV10 and 3 in RPBE. On the face they all began from rev-vdW-DF2's spin, so one that favours another may bind it too weakly, by up to several tenths of an eV. Near or below the simulated amounts of C*, DFT's layers rebuild the face or react, so their saturation is unsure, and a real face may go on reacting.", "rev-vdW-DF2": 648.0, "r²SCAN+rVV10": 473.0, "optB88-vdW": 648.0}, {"member": "CoAl(110)", "note": "No temperature can be given in r²SCAN+rVV10 and RPBE. As the precursor lands, a ligand already lets go of much of its hold on the metal, so its binding includes that, and its first barriers aren't those of the whole molecule. Whether a search finds such a form is partly chance, and can make similar precursors' binding differ by over 2 eV. The precursor's carbon has no sink in the model's main runs, so any that stays shuts the face, and limits the growth by assumption. A lack of deposition by the precursor alone, or a window's upper end, is therefore no sign that it's stable. In the other limit, if its carbon can also become graphite with no barrier, which may be too easy, the precursor alone first goes on depositing at 475 °C in rev-vdW-DF2. Only bare C atoms and chains become graphite, so any other fragments can jam the face, and delay that by over 100 K. Each functional takes free Co(iPr-amd)2 at its own lowest spin, with 1 unpaired electron in rev-vdW-DF2, but 3 in r²SCAN+rVV10 and 3 in RPBE. On the face they all began from rev-vdW-DF2's spin, so one that favours another may bind it too weakly, by up to several tenths of an eV.", "rev-vdW-DF2": 748.0, "optB88-vdW": 723.0}], "agreement": {"margin": 25.0, "all methods": {"on_each_member's_sign": {"agree": 2, "disagree": 0}, "on_each_pair's_order": {"agree": 1, "disagree": 0}}, "optB88-vdW against rev-vdW-DF2": {"on_each_member's_sign": {"agree": 2, "disagree": 0}, "on_each_pair's_order": {"agree": 1, "disagree": 0}, "mean_difference": -12.5, "mean_absolute_difference_as_percent_of_the_mean_size": 1.8, "mean_absolute_difference_in_changes_between_members_as_percent_of_their_mean_size": 25.0}}}, {"quantity": "the width of the film's window of self-limited growth up to 400 °C, in K (25 for each temperature in it)", "methods_and_checks": ["Our own mean-field simulations of thermal ALD on one face of the film, every 25 °C from 50 to 650 °C, with rate constants from plane-wave DFT: rev-vdW-DF2's structures and vibrations, and each functional's single points. Doses are 10 Pa of the precursor for 2 s and 100 Pa of each co-reactant for 10 s. optB88-vdW is close kin to rev-vdW-DF2, and RPBE has no dispersion, which can give a molecule a false barrier to landing. The model has only the film's own surface and buries free carbon only where a quantity says so, so it can miss the decomposition that ends a real window. It assumes that by-products never return, so that an uphill cycle can run, that a dose of Si or B limits itself, and that just one layer of a compound film can react in a cycle, and mixes freely. It also assumes that H and a co-reactant's own species don't crowd the precursor's, though in DFT's layers they do. Many windows rest on that, so a note gives rev-vdW-DF2's value with shared crowding where it differs. Each cycle has its own list of steps, whose choice can change a carbon-bearing precursor's growth hundreds of times, and decide whether there is any. A full layer can jam, since a step's products need their whole size in it, which can give a false lack of growth. Growth can be very sensitive to those sizes: making one residue 7% smaller cut one cycle's a hundredfold, and giving fragments that differ only in H their own sizes, in place of one, moved some onsets by over 200 K, in several functionals alike. Growth counts as the film's where it's near its composition, the precursor doesn't go on depositing with its residues, and no one foreign solid stays favoured, with over one atom a nm² of its foreign elements on the face, through all the doses (in unlimited growth, the precursor's) of the last cycle, or of most of the last ones where they swing. One usually is after some dose, so a real film may be impure. Growth doesn't count as self-limited where a longer dose of the precursor, or of a co-reactant with Al or Zn, was found to raise the deposit steeply, to several layers. All four functionals put every checked deposition from a halide, a carbonyl or RuO4 too far uphill, by about half of its enthalpy's mean size, so a lack of growth, or etching, may be false even where they agree. This model missed our pass mark against published processes (70% of each outcome right, and temperatures within 50 K, better than guessing their median and 75% in order). So did an earlier version, whose cases guided its changes. It ran at its own doses, on flat faces, and is fitted to no case, but wasn't built blind to any. Growth counted, self-limited or not, at any temperature that the paper tried, unless one foreign solid stayed favoured. The figures are rev-vdW-DF2's. Its new cases are too few for a pass. Of 6 processes that grew the metal, it grew it in 3, but all of those are just old cases with one more dose. In 6 that grew an oxide or a nitride, it grew no metal, but nothing else either. For 7 precursors, its temperatures of decomposition were a mean 219 K from the published ones (42% of the absolute temperature; +162 K with its sign), or 120 K (23%; +40 K) if their carbon can become graphite, against 85 K for guessing their median. Many of the published ones are only upper bounds, and one is disputed. On the old cases, which are no test of the changes, it grew the metal in 19 of the 24 that did (RPBE in 4, and rev-vdW-DF2 in 2 if every adsorbate crowds every other), and wrongly in 3 of the 11 that didn't. It was off by 78 K (16%; +58 K) in 18 lowest reported temperatures of growth, against 47 K for guessing, and by 267 K (50%; +255 K) in 8 of decomposition, or 126 K (24%; +37 K) with graphite, against 86 K. Temperatures outside 50 to 650 °C count as those ends, and without graphite 9 of the 15 precursors didn't decompose below 650 °C. Most of the processes that grew the metal burn the ligands of Ru, Rh or Ir, and none confirms the model's growth from a chloride, or of a silicide or an aluminide. The model also missed our pass mark on published processes for Co, Cu, Ni, Pt, W and four nitrides, with no silicide or aluminide among them. They were listed beforehand, but the model was then changed after runs on closely related cycles, and a few weren't calculated. In rev-vdW-DF2 it grew the metal in 13 of 15 that did (7 if every adsorbate crowds every other, and 4 in RPBE), though two of those were only a Cu precursor's own decomposition. The count stayed at 13 until more of nitrogen's steps were added, which made it 14, but that came after these results had been seen, so the gain is no test. It grew the metal in just 2 of 12 more that had been set aside as poorer tests. It grew a conducting nitride in 2 of 10 that did, and only from 450 °C. Of 28 that gave an oxide, another nitride or nothing, it wrongly grew the conductor in 11 (4 with that crowding), and nothing in 14. With O₂ or O₃ as the only co-reactant, all 12 processes of Co, Cu, Ni and W really gave oxides, but it gave the metal in 7. It was off by a mean 122 K (23% of the absolute temperature; +89 K with its sign) in 11 lowest reported temperatures of growth, most of all on the nitrides, against 79 K for guessing their median. In 11 temperatures of decomposition, many only bounds and none on Cu or Ni, it was off by 264 K (51%; +264 K), or 135 K (26%; +84 K) with graphite, against 66 K. Those figures count as 650 °C the 2 that didn't grow below that, and the 7 that didn't decompose (1 with graphite)."], "members": [{"member": "Co(0001)", "note": "As the precursor lands, a ligand already lets go of much of its hold on the metal, so its binding includes that, and its first barriers aren't those of the whole molecule. Whether a search finds such a form is partly chance, and can make similar precursors' binding differ by over 2 eV. The precursor's carbon has no sink in the model's main runs, so any that stays shuts the face, and limits the growth by assumption. A lack of deposition by the precursor alone, or a window's upper end, is therefore no sign that it's stable. In the other limit, if its carbon can also become graphite with no barrier, which may be too easy, the precursor alone first goes on depositing at 375 °C in rev-vdW-DF2. Only bare C atoms and chains become graphite, so any other fragments can jam the face, and delay that by over 100 K. Each functional takes free Co(iPr-amd)2 at its own lowest spin, with 1 unpaired electron in rev-vdW-DF2, but 3 in r²SCAN+rVV10 and 3 in RPBE. On the face they all began from rev-vdW-DF2's spin, so one that favours another may bind it too weakly, by up to several tenths of an eV. Near or below the simulated amounts of C*, DFT's layers rebuild the face or react, so their saturation is unsure, and a real face may go on reacting.", "rev-vdW-DF2": 0.0, "r²SCAN+rVV10": 0.0, "optB88-vdW": 0.0, "RPBE": 0.0}, {"member": "CoAl(110)", "note": "As the precursor lands, a ligand already lets go of much of its hold on the metal, so its binding includes that, and its first barriers aren't those of the whole molecule. Whether a search finds such a form is partly chance, and can make similar precursors' binding differ by over 2 eV. The precursor's carbon has no sink in the model's main runs, so any that stays shuts the face, and limits the growth by assumption. A lack of deposition by the precursor alone, or a window's upper end, is therefore no sign that it's stable. In the other limit, if its carbon can also become graphite with no barrier, which may be too easy, the precursor alone first goes on depositing at 475 °C in rev-vdW-DF2. Only bare C atoms and chains become graphite, so any other fragments can jam the face, and delay that by over 100 K. Each functional takes free Co(iPr-amd)2 at its own lowest spin, with 1 unpaired electron in rev-vdW-DF2, but 3 in r²SCAN+rVV10 and 3 in RPBE. On the face they all began from rev-vdW-DF2's spin, so one that favours another may bind it too weakly, by up to several tenths of an eV.", "rev-vdW-DF2": 0.0, "r²SCAN+rVV10": 0.0, "optB88-vdW": 0.0, "RPBE": 0.0}], "agreement": {"margin": 25.0, "all methods but RPBE": {"on_each_member's_sign": {"agree": 0, "disagree": 0, "too_close_to_tell": 2}, "on_each_pair's_order": {"agree": 0, "disagree": 0, "too_close_to_tell": 1}}, "all methods": {"on_each_member's_sign": {"agree": 0, "disagree": 0, "too_close_to_tell": 2}, "on_each_pair's_order": {"agree": 0, "disagree": 0, "too_close_to_tell": 1}}, "r²SCAN+rVV10 against rev-vdW-DF2": {"on_each_member's_sign": {"agree": 0, "disagree": 0, "too_close_to_tell": 2}, "on_each_pair's_order": {"agree": 0, "disagree": 0, "too_close_to_tell": 1}, "mean_difference": 0.0, "mean_absolute_difference_as_percent_of_the_mean_size": null, "mean_absolute_difference_in_changes_between_members_as_percent_of_their_mean_size": null}, "optB88-vdW against rev-vdW-DF2": {"on_each_member's_sign": {"agree": 0, "disagree": 0, "too_close_to_tell": 2}, "on_each_pair's_order": {"agree": 0, "disagree": 0, "too_close_to_tell": 1}, "mean_difference": 0.0, "mean_absolute_difference_as_percent_of_the_mean_size": null, "mean_absolute_difference_in_changes_between_members_as_percent_of_their_mean_size": null}, "RPBE against rev-vdW-DF2": {"on_each_member's_sign": {"agree": 0, "disagree": 0, "too_close_to_tell": 2}, "on_each_pair's_order": {"agree": 0, "disagree": 0, "too_close_to_tell": 1}, "mean_difference": 0.0, "mean_absolute_difference_as_percent_of_the_mean_size": null, "mean_absolute_difference_in_changes_between_members_as_percent_of_their_mean_size": null}}}]}